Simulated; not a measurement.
{"series": "Core-level shifts of the host's atoms around a guest on a site of Se in zinc-blende ZnSe", "what_changes": "the guest and the charge, and with them at times the shape or the kind of site", "about": "These values are gathered from the members' own records, and the series may have further members that aren't given here. A pair of members is compared in the methods that have both. The methods disagree on it if two put it in opposite orders, each by more than any stated margin, and it's otherwise too close to tell if one is within that margin. Signs are counted likewise. A percentage is null where the mean size is within the margin. Agreement between methods doesn't show that they're right.", "quantities": [{"quantity": "the Zn 2p shift of the defect's own Zn, or else of the one whose bonds it changes most, or if our count of bonds finds none, of the one within 5.5 Å that has the largest initial-state shift, against its own site in the perfect crystal (or, if it's on none, the mean of the sites), in eV", "methods_and_checks": ["Each is a ΔSCF shift in VASP, with a whole core hole, on r²SCAN's structure in a cell of 216 sites, and is positive for a higher binding energy. A small v is a vacancy. This method missed its lab check: r²SCAN's shifts of hosts' atoms were a mean 56% off those measured for the same bonds at surfaces, at interfaces and in films, mostly too large at charged defects and too small at neutral ones, and its shifts of guests were 89% off. That of Si–H in silicon had the wrong sign, and no metal's line was checked."], "members": [{"member": "As_Se(-1)", "note": "The Zn is on or near a site of its own, 2.4 Å from the nearest part of the defect, and has 1 As at 2.36 Å and 3 Se at 2.49 Å.", "r²SCAN": -0.8, "HSE06": -0.83, "PBEsol": -0.73}, {"member": "Cl_Se(+1)", "note": "The Zn is on or near a site of its own, 2.6 Å from the nearest part of the defect, and has 3 Se at 2.41 Å and 1 Cl at 2.63 Å.", "r²SCAN": 0.72, "HSE06": 0.74, "PBEsol": 0.64}, {"member": "N_Se(-1)", "note": "The Zn is on or near a site of its own, 2.0 Å from the nearest part of the defect, and has 1 N at 1.96 Å and 3 Se at 2.55 Å.", "r²SCAN": -0.68, "HSE06": -0.7, "PBEsol": -0.64}, {"member": "P_Se(-1)", "note": "The Zn is on or near a site of its own, 2.3 Å from the nearest part of the defect, and has 1 P at 2.28 Å and 3 Se at 2.50 Å.", "r²SCAN": -0.75, "HSE06": -0.79, "PBEsol": -0.69}], "agreement": {"margin": 0.1, "all methods": {"on_each_member's_sign": {"agree": 4, "disagree": 0}, "on_each_pair's_order": {"agree": 3, "disagree": 0, "too_close_to_tell": 3}}, "HSE06 against r²SCAN": {"on_each_member's_sign": {"agree": 4, "disagree": 0}, "on_each_pair's_order": {"agree": 4, "disagree": 0, "too_close_to_tell": 2}, "mean_difference": -0.0175, "mean_absolute_difference_as_percent_of_the_mean_size": 3.7, "mean_absolute_difference_in_changes_between_members_as_percent_of_their_mean_size": 4.1}, "PBEsol against r²SCAN": {"on_each_member's_sign": {"agree": 4, "disagree": 0}, "on_each_pair's_order": {"agree": 3, "disagree": 0, "too_close_to_tell": 3}, "mean_difference": 0.0225, "mean_absolute_difference_as_percent_of_the_mean_size": 8.5, "mean_absolute_difference_in_changes_between_members_as_percent_of_their_mean_size": 10.2}}}, {"quantity": "the Se 3d shift of any Se that is bonded to H, or else of the defect's own Se, or else of the one whose bonds it changes most, or if our count of bonds finds none, of the one within 5.5 Å that has the largest initial-state shift, against its own site in the perfect crystal (or, if it's on none, the mean of the sites), in eV", "methods_and_checks": ["Each is a ΔSCF shift in VASP, with a whole core hole, on r²SCAN's structure in a cell of 216 sites, and is positive for a higher binding energy. A small v is a vacancy. This method missed its lab check: r²SCAN's shifts of hosts' atoms were a mean 56% off those measured for the same bonds at surfaces, at interfaces and in films, mostly too large at charged defects and too small at neutral ones, and its shifts of guests were 89% off. That of Si–H in silicon had the wrong sign, and no metal's line was checked."], "members": [{"member": "As_Se(-1)", "note": "The Se is on or near a site of its own, 4.0 Å from the nearest part of the defect, and has 4 Zn at 2.43 to 2.49 Å. It was chosen for its initial-state shift.", "r²SCAN": -0.41, "HSE06": -0.41, "PBEsol": -0.38}, {"member": "Cl_Se(+1)", "note": "The Se is on or near a site of its own, 4.0 Å from the nearest part of the defect, and has 4 Zn at 2.41 to 2.48 Å. It was chosen for its initial-state shift.", "r²SCAN": 0.4, "HSE06": 0.41, "PBEsol": 0.38}, {"member": "N_Se(-1)", "note": "The Se is on or near a site of its own, 3.9 Å from the nearest part of the defect, and has 4 Zn at 2.44 to 2.55 Å. It was chosen for its initial-state shift.", "r²SCAN": -0.42, "HSE06": -0.42, "PBEsol": -0.39}, {"member": "P_Se(-1)", "note": "The Se is on or near a site of its own, 4.0 Å from the nearest part of the defect, and has 4 Zn at 2.44 to 2.50 Å. It was chosen for its initial-state shift.", "r²SCAN": -0.4, "HSE06": -0.41, "PBEsol": -0.38}], "agreement": {"margin": 0.1, "all methods": {"on_each_member's_sign": {"agree": 4, "disagree": 0}, "on_each_pair's_order": {"agree": 3, "disagree": 0, "too_close_to_tell": 3}}, "HSE06 against r²SCAN": {"on_each_member's_sign": {"agree": 4, "disagree": 0}, "on_each_pair's_order": {"agree": 3, "disagree": 0, "too_close_to_tell": 3}, "mean_difference": 0.0, "mean_absolute_difference_as_percent_of_the_mean_size": 1.2, "mean_absolute_difference_in_changes_between_members_as_percent_of_their_mean_size": 2.4}, "PBEsol against r²SCAN": {"on_each_member's_sign": {"agree": 4, "disagree": 0}, "on_each_pair's_order": {"agree": 3, "disagree": 0, "too_close_to_tell": 3}, "mean_difference": 0.015, "mean_absolute_difference_as_percent_of_the_mean_size": 6.1, "mean_absolute_difference_in_changes_between_members_as_percent_of_their_mean_size": 6.5}}}]}